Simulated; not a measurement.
{"formula": "Mn2GaV2Se8", "space_group": "Imm2", "property": "orbital make-up of the electronic states", "method": {"name": "r²SCAN, with Löwdin's projections of the states", "program": "our DFT code", "known_error": "In our tests on 61 crystals, our DFT code and VASP agreed within 0.05 eV on a centre and 1 point on a share nine times in ten, but another choice of orbitals often changes a share by 10 to 60% of itself, and typically moves a centre by 0.1 eV, or by 0.3 for an early metal's d and 0.7 for a metal's p."}, "notes": ["Our DFT code projects the states on free atoms' orbitals, made orthogonal by Löwdin's method, and our own script averages over energy, so counts and shares are approximate.", "A shell's centre is the mean energy of the middle 80% of its filled states, over all its element's atoms, and its marks are the means around their 10% and 90% points. Its count includes its share of the bonds, so a formally empty shell has one too.", "Energies are from the Fermi level, and states are counted down to −12 eV, or −17 for Ga 4s, Ga 4p, V 3d and Se 4p. A shell may have gaps between its marks, so its centre is a mean and needn't be a level. Weight in a distant band can pull a mark far out, and the centre too.", "Densities of states are of both spins, and are converged to about 5%, except beside narrow peaks and in dips. Those at the Fermi level are averaged over about 0.1 eV, so beside a steep edge they take in its tail.", "The rest of the states lies in shells that aren't named, such as most elements' outer s, or in no orbital, as between the atoms. Most metals' empty p shells aren't projected on, so their neighbours' counts and shares take in part of that weight.", "These states are calculated without spin–orbit coupling, which would split Se 4p.", "The remaining notes are on the crystal's structure and ground state.", "Without a U, r²SCAN can turn an insulating sulfide or selenide with moments into a metal, as r²SCAN did GaV₄S₈ in our tests, though most such metals had no gap in HSE06 either.", "r²SCAN can give a metal moments that are too large, or that the real one lacks, and can choose the wrong order."], "values": {"filled_shells": {"Mn 3d": {"electrons_per_atom": 5.3, "centre_eV": -3.53, "lower_mark_eV": -4.7, "upper_mark_eV": -1.8}, "Ga 4s": {"electrons_per_atom": 1.1, "centre_eV": -7.89, "lower_mark_eV": -14.0, "upper_mark_eV": -4.0}, "Ga 4p": {"electrons_per_atom": 1.7, "centre_eV": null, "lower_mark_eV": null, "upper_mark_eV": -2.0}, "V 3d": {"electrons_per_atom": 3.7, "centre_eV": -1.85, "lower_mark_eV": -4.8, "upper_mark_eV": -0.3}, "Se 4p": {"electrons_per_atom": 4.6, "centre_eV": -3.11, "lower_mark_eV": -5.2, "upper_mark_eV": -1.3}}, "states_at_the_fermi_level_per_eV_per_atom": 0.24, "mean_states_per_eV_per_atom_in_ranges_from_the_fermi_level": {"−1.5 to 0 eV": 0.45, "−0.3 to 0 eV": 0.41, "0 to 0.3 eV": 0.19, "0 to 1.5 eV": 0.38}, "shares_at_the_fermi_level_percent": {"Se 4p": 44, "V 3d": 42, "Mn 3d": 10, "Ga 4p": 1, "the rest": 3}, "states_at_the_fermi_level_per_eV_per_atom_of_its_element": {"Mn 3d": 0.15, "Ga 4s": 0.007, "Ga 4p": 0.03, "V 3d": 0.65, "Se 4p": 0.17}}, "structure": {"cell": {"a": 7.288, "b": 7.392, "c": 10.63}, "sites": [["Mn", "4d", 0, 0.2401, 0], ["Ga", "2a", 0, 0, 0.3736], ["V", "4c", 0.2156, 0, 0.7624], ["Se", "4c", 0.237, 0, -0.0026], ["Se", "4c", 0.2623, 0, 0.5157], ["Se", "4d", 0, 0.2516, 0.7606], ["Se", "4d", 0, 0.2752, 0.2494]], "relaxed_in": "r²SCAN", "starting_structure": "a guess, made by putting other elements into another crystal's structure, and relaxing or resizing it with learned potentials"}, "ground_state": {"method": "r²SCAN", "program": "our DFT code", "energy_above_hull_meV_per_atom": 6, "magnetic_order": "ferromagnetic"}, "notes_on_the_results": {"notes": ["Part of Ga 4p lies far down, among the s bands, which pull its lower mark down to −13.5 eV, and can pull its centre too, which comes out at −6.56 eV, so neither is given as a value.", "Within 1.5 eV of the Fermi level the density of states, per eV and atom and averaged over about 0.1 eV, is highest (0.61) at −0.70 eV. Within 1.5 eV of the Fermi level it is lowest (0.18) at +0.10 eV."]}, "run_times": {"this_property": ["Our DFT code, r²SCAN single point with density of states (13 atoms, 7×7×7 k-mesh, 13×13×13 k-mesh for the density of states, spin-polarised): 5.3 min on 16 vCPUs (AMD EPYC)."]}}